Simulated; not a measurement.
{"formula": "CuCm3SnS7", "space_group": "P6_3", "property": "magnetic ground state among collinear orders", "method": {"name": "r²SCAN", "program": "dft", "known_error": "On compounds of Ce, Yb and the actinides in our tests, it told rightly whether a magnet has a net moment or is an antiferromagnet in 29 of 41, and gave moments to 30 of 43 that have no magnetic order."}, "notes": ["The moments are spins alone, and a site's is that within a sphere whose radius is about 0.4 of its atom's shortest bond.", "The values with spin–orbit coupling rest on a further run, with no atom moved and the spins started along c. All the others leave it out.", "Nearly all the compounds of Cm from which the hull is built are copies of like elements' compounds, so a missing competing phase is likelier than usual.", "The gap in r²SCAN is typically 20 to 30% too narrow, by our tests."], "caution": "Some of these results are doubtful; see the notes after them.", "values": {"magnetic_order": "ferrimagnetic", "kind_of_order_is_decided_in_this_method": false, "net_moment_μB_per_formula_unit": 7.0, "magnetisation_T": 0.31, "site_moments_μB": {"Cm": [6.7, -6.69]}, "with_spin_orbit": {"sizes_of_spin_moments_μB": {"Cm": 6.53}, "net_spin_moment_μB_per_formula_unit": 6.84}, "without_it_on_the_same_k_points": {"sizes_of_spin_moments_μB": {"Cm": 6.7}, "net_spin_moment_μB_per_formula_unit": 7.0}, "list_of_orders": [{"order": "the ground state's order (spins opposed in 2/3 of the Cm–Cm pairs at 4.42 Å, 2/3 at 5.37 Å and none at 5.90 Å)", "energy_meV_per_magnetic_atom": -3.6}, {"order": "spins opposed in 2/3 of the Cm–Cm pairs at 4.42 Å, 2/3 at 5.37 Å and 1/3 at 5.90 Å", "energy_meV_per_magnetic_atom": -3.5}, {"order": "spins opposed in all of the Cm–Cm pairs at 4.42 Å, none at 5.37 Å and 1/3 at 5.90 Å", "energy_meV_per_magnetic_atom": -3.3}, {"order": "spins opposed in half of the Cm–Cm pairs at 4.42 Å, 2/3 at 5.37 Å and half at 5.90 Å", "energy_meV_per_magnetic_atom": -2.9}, {"order": "parallel spins", "energy_meV_per_magnetic_atom": 0}]}, "structure": {"cell": {"a": 9.905, "c": 6.292}, "sites": [["Cu", "2a", 0, 0, 0], ["Cm", "6c", 0.1509, 0.3601, 0.3929], ["Sn", "2b", "1/3", "2/3", 0.8249], ["S", "2b", "1/3", "2/3", 0.2033], ["S", "6c", 0.0843, 0.5623, 0.6526], ["S", "6c", 0.1121, 0.2576, 0.969]], "relaxed_in": "r²SCAN", "starting_structure": "a guess, made by putting other elements into another crystal's structure, with its cell estimated from like compounds, by learned potentials and a fit to DFT's volumes"}, "ground_state": {"method": "r²SCAN", "program": "dft", "energy_above_hull_meV_per_atom": 0}, "notes_on_the_results": {"notes": ["By their coarse meshes of k-points, the list's energies can be several meV off.", "The magnetic order is undecided, since the lowest states are too close to rank with confidence. One of them has opposed spins and no net moment, and the values are for another. Spins are opposed in 2/3 of the Cm–Cm pairs at 4.42 Å and in 2/3 at 4.58 Å. The pairs that S bridges at over 140° are Cm–S–Cm at 5.37 Å (146°), 2/3 opposed; and Cm–S–Cm at 5.90 Å (152°), all parallel.", "This is the lowest state found from 14 collinear starts. The list's distances and energies, per Cm, are from rougher runs with fewer k-points, on the structure relaxed from parallel spins. With the full k-points, and relaxed only where that promised a gain, this state lies 3.6 meV per Cm below parallel spins. Relaxing this order promised next to no gain, so its structure is the one to which the parallel start relaxed. The gap depends on the order: in r²SCAN and on the same k-points, another state, with opposed spins and no net moment, has a gap that is 0.08 eV wider. The list leaves out further states, from −2.5 up."]}}